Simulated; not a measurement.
{"formula": "Fr2In4O7", "space_group": "P-31m", "property": "Bader charges", "method": {"name": "r²SCAN, with Bader's analysis of the density", "program": "our DFT code", "known_error": "In our tests on over 100 crystals, our DFT code's and VASP's mean charges of an element differed by 0.01 e in the median, and by about 0.3 e at most, in perchlorates, where our DFT code's match a calculation with all the electrons."}, "notes": ["Sites are numbered by element in the order of the structure's list, and are given only where an element's atoms differ by 0.05 e or more.", "A Bader charge is not an oxidation state: in a salt it's usually smaller, and in an alloy it also counts how the atoms share the space.", "Our own script averages the atoms' charges, and gives any maximum of the density on a bond between two like atoms of a non-metal or metalloid to those atoms.", "The values leave out spin–orbit coupling.", "The remaining notes are on the crystal's structure and ground state.", "Nearly all the compounds of Fr from which the hull is built are copies of like elements' compounds, so a missing competing phase is likelier than usual.", "The gap of an oxide of Zn, Cd, In or tetravalent Sn in r²SCAN is often half the real one."], "values": {"mean_charges_e": {"Fr": 0.83, "In": 1.87, "O": -1.31}, "charges_of_unlike_sites_e": {"In1": 1.94, "In2": 1.81, "O1": -1.37, "O2": -1.3}, "mean_basin_volumes_Å3": {"Fr": 30.3, "In": 13.3, "O": 14.8}}, "structure": {"cell": {"a": 5.785, "c": 7.503}, "sites": [["Fr", "2c", "1/3", "2/3", 0], ["In", "2d", "1/3", "2/3", 0.5], ["In", "2e", 0, 0, 0.2774], ["O", "1a", 0, 0, 0], ["O", "6k", 0.3504, 0, 0.3445]], "relaxed_in": "r²SCAN", "starting_structure": "a guess, made by putting other elements into another crystal's structure, with its cell estimated from like compounds, by learned potentials and a fit to DFT's volumes"}, "ground_state": {"method": "r²SCAN", "program": "our DFT code", "energy_above_hull_meV_per_atom": 48, "magnetic_order": "none"}, "run_times": {"this_property": ["Our DFT code, r²SCAN single point with Bader charges (13 atoms, 245 k-points): 25 s on 4 vCPUs (Intel Xeon)."]}}